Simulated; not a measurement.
{"formula": "Ba3TaP3O", "space_group": "Pnma", "property": "band gap", "method": {"name": "HSE06, without phonons or spin–orbit coupling, but for the values that name the coupling", "program": "dft", "known_error": "In our tests on 150 semiconductors to which it gave 1 to 4 eV, HSE06 missed the measured gap by 0.3 eV on average, and was up to about 1 eV too narrow in ionic ones."}, "notes": ["HSE06's band edges were sought on its k-mesh, at points where the ground state's bands lie at or near their edges, and where its own levels pointed to a narrower gap. So a place that symmetry doesn't fix is usually taken from those bands, and is only rough.", "The change that spin–orbit coupling makes to the gap is from HSE06 made self-consistent with it.", "Coordinates of k are in the reciprocal axes of the conventional cell."], "structure": {"cell": {"a": 6.636, "b": 10.915, "c": 13.258}, "sites": [["Ba", "4c", 0.2246, 0.25, 0.1291], ["Ba", "8d", 0.2463, 0.5449, 0.3674], ["Ta", "4c", 0.1664, 0.25, 0.5454], ["P", "4c", 0.2269, 0.25, 0.3688], ["P", "8d", 0.2368, 0.5582, 0.1163], ["O", "4c", 0.3851, 0.25, 0.9468]], "relaxed_in": "r²SCAN+rVV10", "starting_structure": "a guess, made by putting other elements into another crystal's structure, and relaxing or resizing it with learned potentials"}, "values": {"band_gap_eV": 1.75, "gap_type": "indirect", "valence_top_at": "Γ", "conduction_bottom_at": "near k = (0, 0.36, 0)", "least_direct_gap_eV": 1.78, "least_direct_gap_at": "near k = (0, 0.25, 0)", "band_gap_with_spin_orbit_eV": 1.74, "least_direct_gap_with_spin_orbit_eV": 1.77}, "ground_state": {"method": "r²SCAN+rVV10", "program": "dft", "energy_above_hull_meV_per_atom": 0, "band_gap_eV": 1.37, "band_gap_with_spin_orbit_eV": 1.37, "magnetic_order": "none"}, "notes_on_the_results": {"notes": ["At their nearest, the two edges' k-points lie 0.21 Å⁻¹ apart."]}, "run_times": {"this_property": ["HSE06 single point with band energies, 2 runs (32 atoms): 28 s (4 k-points, bands at 2 k-points) and 51 s (8 k-points, bands at 6 k-points) on 32 vCPUs (AMD EPYC).", "HSE06+SOC single point with band energies (32 atoms, 4 k-points, bands at 2 k-points): 5.3 min on 16 vCPUs (AMD EPYC).", "Together these used 2.1 vCPU-hours."]}}